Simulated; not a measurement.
{"formula": "NaCePo2", "space_group": "R-3m", "property": "effective masses", "method": {"name": "r²SCAN+rVV10 without spin–orbit coupling or phonons, as the bare bands' conductivity masses, averaged over each edge's carriers at 300 K", "program": "The DFT code and BoltzTraP2 26.3.1"}, "notes": ["A carrier's mass is the harmonic mean over directions.", "The distance to the next band is the least at one k-point, among the states within 0.1 eV of the edge.", "The masses are averaged over magnetic domains.", "Spin–orbit coupling on its heavy atoms can change the masses markedly.", "The moments are held in their order, which a real crystal may have lost at 300 K. Another order, even of nearly the same energy, can halve or double a heavy mass.", "Values are capped at 50 mₑ. A heavier mass is only rough, and the interpolation's noise can make it far too light.", "The remaining notes are on the crystal's structure and ground state.", "One compound that might be among its lowest competing phases, Ce₁₀Po₁₉ (structure by analogy, space group P4_2/n, with 58 atoms in its primitive cell), went uncalculated, so the energy above the hull may be too low.", "Nearly all the compounds of Po from which the hull is built are copies of like elements' compounds, so a missing competing phase is likelier than usual.", "r²SCAN leaves the 4f electron of trivalent Ce at the Fermi level, which can make an insulator a metal. A partly filled 4f shell has several states in r²SCAN, and a calculation can end in one that is up to 0.1 eV per atom above the lowest.", "r²SCAN+rVV10 can choose the wrong magnetic order, or give one to a crystal that really has none."], "caution": "Some of these results are doubtful; see the notes after them.", "values": {"electron_mass_mₑ": 18, "electron_masses_by_direction_mₑ": {"in the ab plane": 13, "along c": "over 50"}, "electron_density_of_states_mass_mₑ": 23, "effective_density_of_conduction_states_at_300_K_per_cm3": 2.8e+21, "distance_to_the_next_conduction_band_of_its_spin_eV": 0.0, "hole_mass_mₑ": "over 50", "hole_masses_by_direction_mₑ": {"in the ab plane": "over 50", "along c": "over 50"}, "hole_density_of_states_mass_mₑ": 29, "effective_density_of_valence_states_at_300_K_per_cm3": 3.9e+21, "distance_to_the_next_valence_band_of_its_spin_eV": 0.49}, "structure": {"cell": {"a": 4.669, "c": 22.701}, "sites": [["Na", "3a", 0, 0, 0], ["Ce", "3b", 0, 0, 0.5], ["Po", "6c", 0, 0, 0.2487]], "relaxed_in": "r²SCAN+rVV10", "starting_structure": "a guess, made by putting other elements into another crystal's structure, with its cell estimated from like compounds, by learned potentials and a fit to DFT's volumes"}, "ground_state": {"method": "r²SCAN+rVV10", "program": "dft", "energy_above_hull_meV_per_atom": 0, "magnetic_order": "antiferromagnetic"}, "notes_on_the_results": {"notes": ["Electrons: 12.6 mₑ in the ab plane and 110 along c, with a harmonic mean of 17.8. Their density-of-states mass, with all bands and valleys, is 23.4 mₑ. At the edge's own wavevector, the next band of its spin lies 0.02 eV higher. Among the states within 0.1 eV of the edge, that vertical distance falls to zero.", "Holes: 130 mₑ in the ab plane and 3500 along c, with a harmonic mean of 200. Their density-of-states mass, with all bands and valleys, is 29.0 mₑ. At the edge's own wavevector, the next band of its spin lies 1.26 eV lower. Among the states within 0.1 eV of the edge, that vertical distance falls to about 0.49 eV.", "HSE06 puts a band edge in another valley, so the masses may differ from these.", "The gap of these bands, 1.01 eV, is well under HSE06's, 1.81, so their edges may be other states than the real ones, or have other shapes.", "The conduction band may be cerium's 4f, which r²SCAN misplaces.", "The magnetic cell is twice as large as the crystal's primitive cell. That folds the bands, so the next band can be the same one, brought from another wavevector.", "The remaining notes are on the crystal's structure and ground state.", "Beside the open 4f shell of trivalent Ce, the gap in r²SCAN+rVV10 usually opens at the 4f levels, and one of this size was typically a third of HSE06's in our tests."], "on_the_method": {"known_error": "We have no test on magnets or on bands as narrow as its electrons' and holes', whose masses depend strongly on the functional, and whose real carriers often hop as small polarons."}}, "run_times": {"this_property": ["r²SCAN+rVV10 single point with band energies, 5 runs (8 atoms, 128 k-points, spin-polarised): from 60 s (bands at 58 k-points) to 2.9 min (bands at 320 k-points) on 16 vCPUs (Intel Xeon), summing to 9.2 min.", "BoltzTraP2, band interpolation and Boltzmann transport (8 atoms, 12 bands, 503 irreducible k-points): 7 s on 4 vCPUs (Intel Xeon).", "Together these used 2.5 vCPU-hours."]}}